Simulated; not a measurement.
{"title": "Ordered monolayers of R–CH=CH₂ (R = octyl) on Si(110), with one H on each top Si atom", "method": "Plane-wave PAW DFT in VASP 6.6.1, at 0 K with no vibrations. rev-vdW-DF2 relaxed the structures, and r²SCAN+rVV10, optB88-vdW and BEEF-vdW are single points on those. The three vdW-DFs use VASP's recommended PAW datasets at 500 eV, and r²SCAN+rVV10 harder ones at 600 eV. The single points have real-space projectors, a dipole correction and on a metal a finer mesh of k-points than the relaxations. Smearing is Gaussian, of 0.15 eV on a metal and otherwise 0.03, and energies are extrapolated to none. At each density, rigid molecules with extended chains were packed from random starts, the learned potential PET-MAD-S with D3 relaxed and varied the best of those, and DFT relaxed the lowest few. The free molecule is the lowest of up to four conformers, with its chain extended.", "known_errors": "This kind of calculation missed our marks against measured monolayers, each of which was compared at its measured density, or else at the one with the lowest energy per molecule. For 33 layers the change of work function was off by 0.5 to 0.6 eV (69 to 87%, by the functional), mostly too negative, which is about as poor as guessing one value. Only 8 of those were measured from a clean face, and there rev-vdW-DF2 was off by 0.4 eV (56%). The tilts of 22 were off by 23° (109%), mostly too large. The thicknesses of 13 were off by 18%, and the densities of 18 by 19%, both mostly too small. The energies are unchecked. A second, harder search of 55 random layers found a packing over 0.1 eV lower for 3 of them, by up to 0.3 eV (16%). It moved their changes of work function, which depend strongly on the packing, by about 0.14 eV (12%) on average, and by up to 1.6 eV. Finer k-points moved 16 layers' energies by at most 0.02 eV (0.3% on average). The layer is a perfect crystal with at most three molecules in its cell, on a flat face. So small a cell can space the heads unevenly, which overstates a layer's crowding. A real layer has disordered chains, domains and pinholes, and may rebuild the face, as thiolates do on Cu, Ag and Au by binding adatoms. The search started from the stated form of the head, with acidic protons free to move, so another form may be lower. No barrier to forming the layer, or to its falling apart, was calculated. The energies leave out the entropy that a gas loses on binding, and any solvent, so they don't by themselves say which density forms. ", "face": {"name": "Si(110), with one H on each top Si atom", "made": "The slab was cut from the bulk crystal, with 5 atomic layers and an H-capped back. The lowest layer and its H are held. It keeps the lattice constants of r²SCAN+rVV10, and was relaxed again in each layer's own cell."}, "molecule": {"formula": "C₁₀H₂₀", "smiles": "C=CCCCCCCCC", "R": "octyl"}, "equation": "Si–H* + R–CH=CH₂ → Si–CH₂CH₂R*", "notation": "* marks what is on the face, and a negative energy is downhill from the clean face and the gas. A tilt is from the face's normal, and the thickness runs from the clean face's highest atom to each molecule's highest, both other than H, and is averaged over the cell's molecules. The change of work function is that of the vacuum level over the face, against that under the slab. It leaves out band bending.", "layers": [{"molecules_per_nm²": 4.79, "area_per_molecule_Å²": 20.9, "molecules_in_the_cell": 2, "k_points": "2×3", "energy_of_the_equation_per_molecule_eV": {"rev-vdW-DF2": -1.92, "r²SCAN+rVV10": -1.99, "optB88-vdW": -2.2, "BEEF-vdW": -1.57}, "energy_per_area_in_rev-vdW-DF2_eV_per_nm²": -9.2, "change_of_work_function_eV": {"rev-vdW-DF2": -0.75, "r²SCAN+rVV10": -0.75, "optB88-vdW": -0.74, "BEEF-vdW": -0.73}, "tilt_of_each_tail_degrees": [30, 31], "thickness_Å": 11.7, "gauche_bonds_within_the_cell's_tails": 0, "each_molecule's_bonds_to_the_face_Å": ["C–Si 1.93", "C–Si 1.92"], "packings_relaxed_with_the_potential": 80, "DFT's_other_packings_above_it_eV_per_molecule": [0.01, 0.08]}, {"molecules_per_nm²": 3.19, "area_per_molecule_Å²": 31.3, "molecules_in_the_cell": 2, "k_points": "2×3", "energy_of_the_equation_per_molecule_eV": {"rev-vdW-DF2": -1.93, "r²SCAN+rVV10": -1.99, "optB88-vdW": -2.18, "BEEF-vdW": -1.61}, "energy_per_area_in_rev-vdW-DF2_eV_per_nm²": -6.2, "change_of_work_function_eV": {"rev-vdW-DF2": -0.54, "r²SCAN+rVV10": -0.54, "optB88-vdW": -0.54, "BEEF-vdW": -0.53}, "tilt_of_each_tail_degrees": [54, 54], "thickness_Å": 8.9, "gauche_bonds_within_the_cell's_tails": 0, "each_molecule's_bonds_to_the_face_Å": ["C–Si 1.92", "C–Si 1.92"], "packings_relaxed_with_the_potential": 80, "DFT's_other_packings_above_it_eV_per_molecule": [0.02, 0.04]}], "between_the_densities": {"molecules_per_nm²_with_the_lowest_energy_per_molecule": {"rev-vdW-DF2": 3.19, "r²SCAN+rVV10": 3.19, "optB88-vdW": 4.79, "BEEF-vdW": 3.19}, "one_density_is_within_0.05_eV_of_the_lowest_in_every_method": true, "energy_of_each_added_molecule_eV": {"from 3.19 to 4.79 per nm²": {"rev-vdW-DF2": -1.9, "r²SCAN+rVV10": -2.0, "optB88-vdW": -2.2, "BEEF-vdW": -1.5}}, "note": "An added molecule's energy is a small difference between two layers, which magnifies their errors several times."}, "structure_of_one_layer": {"molecules_per_nm²": 4.79, "cell_Å": [[7.687, 0.0, 0.0], [0.0, 5.436, 0.0], [0.0, 0.0, 42.0]], "atoms_Å": ["Si 1.92 4.08 2.21 held", "H 1.92 3.20 1.00 held", "Si 0.00 0.00 2.21 held", "H 0.00 0.87 1.00 held", "Si -0.00 1.35 4.15", "Si 1.92 2.72 4.13", "Si 1.91 4.09 6.04", "Si -0.01 5.45 6.10", "Si 3.86 1.37 7.94", "Si 1.92 2.70 7.93", "Si 5.75 4.11 9.99", "Si 3.83 5.45 9.84", "H 3.74 0.93 11.04", "Si 5.77 4.08 2.21 held", "H 5.77 3.20 1.00 held", "Si 3.84 0.00 2.21 held", "H 3.84 0.87 1.00 held", "Si 3.85 1.36 4.13", "Si 5.77 2.72 4.15", "Si 5.78 4.06 6.09", "Si 3.86 5.42 6.05", "Si 0.00 1.34 8.07", "Si 5.78 2.73 8.05", "Si 1.95 4.05 9.83", "H 2.03 3.12 11.02", "Si 0.03 5.39 10.01", "C 0.17 0.78 11.75", "C 1.15 0.13 12.73", "C 1.22 0.85 14.08", "C 2.29 0.25 14.99", "C 2.39 0.90 16.36", "C 3.53 0.33 17.21", "C 3.67 0.98 18.58", "C 4.80 0.39 19.42", "C 4.95 1.04 20.80", "C 6.04 0.39 21.64", "H 0.46 1.84 11.61", "H -0.83 0.79 12.20", "H 0.88 -0.93 12.89", "H 2.17 0.12 12.29", "H 0.23 0.81 14.57", "H 1.45 1.92 13.90", "H 2.08 -0.84 15.12", "H 3.27 0.31 14.48", "H 1.43 0.79 16.91", "H 2.54 1.99 16.24", "H 4.48 0.44 16.65", "H 3.38 -0.76 17.33", "H 2.71 0.88 19.13", "H 3.83 2.07 18.46", "H 5.75 0.47 18.87", "H 4.62 -0.70 19.56", "H 5.17 2.12 20.66", "H 3.98 0.99 21.33", "H 6.16 0.89 22.62", "H 7.01 0.43 21.13", "H 5.81 -0.67 21.83", "C 5.67 3.19 11.67", "C 4.68 3.72 12.71", "C 4.87 3.06 14.09", "C 6.07 3.60 14.86", "C 6.23 2.98 16.25", "C 7.34 3.63 17.08", "C 7.48 3.04 18.48", "C 8.57 3.71 19.31", "C 8.73 3.10 20.71", "C 9.79 3.80 21.55", "H 5.45 2.13 11.48", "H 6.69 3.23 12.09", "H 4.79 4.82 12.83", "H 3.65 3.55 12.36", "H 4.97 1.96 13.95", "H 3.96 3.21 14.70", "H 7.00 3.44 14.29", "H 5.95 4.70 14.97", "H 6.42 1.90 16.16", "H 5.27 3.07 16.80", "H 7.13 4.72 17.16", "H 8.30 3.54 16.53", "H 7.70 1.95 18.39", "H 6.52 3.12 19.01", "H 8.35 4.79 19.40", "H 9.54 3.64 18.78", "H 7.75 3.14 21.23", "H 8.97 2.03 20.60", "H 9.90 3.33 22.54", "H 9.54 4.86 21.71", "H 10.77 3.76 21.05"]}, "run_times": ["rev-vdW-DF2 relaxation of a molecule in VASP, with the learned potential PET-MAD-S choosing the steps, 2 runs (30 atoms): 286 to 336 s each on 32 vCPUs (AMD EPYC).", "single points of a molecule in VASP, in rev-vdW-DF2, optB88-vdW, BEEF-vdW (30 atoms): 298 s on 32 vCPUs (AMD EPYC).", "single points of a molecule in VASP, in r²SCAN+rVV10 (30 atoms): 506 s on 32 vCPUs (AMD EPYC).", "search over packings with the learned potential PET-MAD-S and D3, 2 runs (88 to 102 atoms): 519 to 522 s each on 32 vCPUs (AMD EPYC, Intel Xeon).", "rev-vdW-DF2 relaxation in VASP, with the learned potential PET-MAD-S choosing the steps, 6 runs (88 to 102 atoms): 279 to 515 s each on 32 vCPUs (AMD EPYC, Intel Xeon).", "rev-vdW-DF2 relaxation in VASP, with the learned potential PET-MAD-S choosing the steps, 6 runs (28 to 42 atoms): 165 to 432 s each on 16 vCPUs (AMD EPYC, Intel Xeon).", "single points in VASP, in rev-vdW-DF2, optB88-vdW, BEEF-vdW, 2 runs (88 to 102 atoms): 182 to 459 s each on 32 vCPUs (AMD EPYC, Intel Xeon).", "single points in VASP, in r²SCAN+rVV10, 4 runs (28 to 102 atoms): 185 to 1,523 s each on 32 vCPUs (AMD EPYC, Intel Xeon).", "single points in VASP, in rev-vdW-DF2, with spin, 2 runs (88 to 102 atoms): 219 to 312 s each on 32 vCPUs (AMD EPYC).", "single points in VASP, in rev-vdW-DF2, optB88-vdW, BEEF-vdW, 2 runs (28 to 42 atoms): 287 to 492 s each on 16 vCPUs (AMD EPYC)."]}